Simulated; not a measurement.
{"series": "On β-PbF₂(111), one Pb atom takes 2 of a neutral base", "what_changes": "the ligand", "about": "These values are gathered from the members' own records, and the series may have further members that aren't given here. A pair of members is compared in the methods that have both. The methods disagree on it if two put it in opposite orders, each by more than any stated margin, and it's otherwise too close to tell if one is within that margin. Signs are counted likewise. A percentage is null where the mean size is within the margin. Agreement between methods doesn't show that they're right.", "quantities": [{"quantity": "the energy to take up the last ligand, in eV", "methods_and_checks": ["A model of a step in thermal atomic layer etching. Materials and reagents are varied systematically, so this pair needn't be a known or workable etch. Each value is the energy of its equation's right side less the left, so a large positive one is a very unfavourable step. What isn't in square brackets is a gas. Each gas is the one written molecule, though some would condense or form dimers, as those of Al and Ga do strongly. Plane-wave PAW DFT, with no zero-point terms. Learned potentials proposed the structures, r²SCAN+rVV10 converged them, and any other method is a single point on those. RPBE has no dispersion term, so can put a state that dispersion binds, as it does a large adsorbed molecule, far too high. This sort of step hasn't been checked against measurements on surfaces. With two or more ligands on the atom, one search alone can miss a far lower form. "], "members": [{"member": "NH₃", "note": "[Pb with 1 NH₃] + NH₃ → [Pb with 2 NH₃]. The whole face can rebuild to a lower form. Its own record lists a doubt.", "r²SCAN+rVV10": -0.35, "HSE06-D3(BJ)": -0.33, "rev-vdW-DF2": -0.26, "RPBE": 0.09, "ωB97M-V": -0.31}, {"member": "PMe₃", "note": "[Pb with 1 PMe₃] + PMe₃ → [Pb with 2 PMe₃]. With 2 PMe₃, the Pb atom has moved 4.3 Å from its site, and is already partly removed. In r²SCAN+rVV10 the last PMe₃'s uptake costs energy. Only forms that hold it on this Pb atom were counted, so that state may be a forced one, whose energy includes the cost of opening the site, or a lower form was missed. The bonds that tie the atom to the surface fall from 3 to 1. PMe₃ is trimethylphosphine. By a learned potential, the surface with 2 PMe₃ on its Pb atom is metastable by about 1.4 eV. The whole face can rebuild to a lower form. Its own record lists a doubt.", "r²SCAN+rVV10": 0.74, "HSE06-D3(BJ)": 0.59, "rev-vdW-DF2": 0.9, "RPBE": 1.24, "ωB97M-V": 0.86}, {"member": "py", "note": "[Pb with 1 py] + pyridine → [Pb with 2 py]. With 2 py, 1 of the surface's own F has gone to a new site, and that state's energy includes this, on which the methods can differ much. py is pyridine. By a learned potential, the surface with 2 py on its Pb atom is metastable by about 0.2 eV. The whole face can rebuild to a lower form. Its own record lists a doubt.", "r²SCAN+rVV10": -0.77, "HSE06-D3(BJ)": -0.48, "rev-vdW-DF2": -0.16, "RPBE": 1.34, "ωB97M-V": -0.8}], "agreement": {"margin": 0.03, "all methods but RPBE": {"on_each_member's_sign": {"agree": 3, "disagree": 0}, "on_each_pair's_order": {"agree": 2, "disagree": 1}}, "all methods": {"on_each_member's_sign": {"agree": 1, "disagree": 2}, "on_each_pair's_order": {"agree": 1, "disagree": 2}}, "HSE06-D3(BJ) against r²SCAN+rVV10": {"on_each_member's_sign": {"agree": 3, "disagree": 0}, "on_each_pair's_order": {"agree": 3, "disagree": 0}, "mean_difference": 0.0533, "mean_absolute_difference_as_percent_of_the_mean_size": 24.7, "mean_absolute_difference_in_changes_between_members_as_percent_of_their_mean_size": 29.1}, "rev-vdW-DF2 against r²SCAN+rVV10": {"on_each_member's_sign": {"agree": 3, "disagree": 0}, "on_each_pair's_order": {"agree": 2, "disagree": 1}, "mean_difference": 0.287, "mean_absolute_difference_as_percent_of_the_mean_size": 46.2, "mean_absolute_difference_in_changes_between_members_as_percent_of_their_mean_size": 34.4}, "ωB97M-V against r²SCAN+rVV10": {"on_each_member's_sign": {"agree": 3, "disagree": 0}, "on_each_pair's_order": {"agree": 3, "disagree": 0}, "mean_difference": 0.0433, "mean_absolute_difference_as_percent_of_the_mean_size": 10.2, "mean_absolute_difference_in_changes_between_members_as_percent_of_their_mean_size": 9.9}, "RPBE against r²SCAN+rVV10": {"on_each_member's_sign": {"agree": 1, "disagree": 2}, "on_each_pair's_order": {"agree": 1, "disagree": 2}, "mean_difference": 1.02, "mean_absolute_difference_as_percent_of_the_mean_size": 164.0, "mean_absolute_difference_in_changes_between_members_as_percent_of_their_mean_size": 110.6}}}, {"quantity": "the energy for the atom to leave with its ligands, in eV", "methods_and_checks": ["A model of a step in thermal atomic layer etching. Materials and reagents are varied systematically, so this pair needn't be a known or workable etch. Each value is the energy of its equation's right side less the left, so a large positive one is a very unfavourable step. What isn't in square brackets is a gas. Each gas is the one written molecule, though some would condense or form dimers, as those of Al and Ga do strongly. Plane-wave PAW DFT, with no zero-point terms. Learned potentials proposed the structures, r²SCAN+rVV10 converged them, and any other method is a single point on those. RPBE has no dispersion term, so can put a state that dispersion binds, as it does a large adsorbed molecule, far too high. This sort of step hasn't been checked against measurements on surfaces. With two or more ligands on the atom, one search alone can miss a far lower form. "], "members": [{"member": "NH₃", "note": "[Pb with 2 NH₃] → [vacancy] + PbF₂(NH₃)₂. The whole face can rebuild to a lower form. Its own record lists a doubt.", "r²SCAN+rVV10": 2.1, "HSE06-D3(BJ)": 2.59, "rev-vdW-DF2": 2.66, "RPBE": 2.19, "ωB97M-V": 2.17}, {"member": "PMe₃", "note": "[Pb with 2 PMe₃] → [vacancy] + PbF₂(PMe₃)₂. With 2 PMe₃, the Pb atom has moved 4.3 Å from its site, and is already partly removed. In r²SCAN+rVV10 the last PMe₃'s uptake costs energy. Only forms that hold it on this Pb atom were counted, so that state may be a forced one, whose energy includes the cost of opening the site, or a lower form was missed. The bonds that tie the atom to the surface fall from 3 to 1. By a learned potential, the surface with 2 PMe₃ on its Pb atom is metastable by about 1.4 eV. The whole face can rebuild to a lower form. Its own record lists a doubt.", "r²SCAN+rVV10": 1.14, "HSE06-D3(BJ)": 1.88, "rev-vdW-DF2": 1.65, "RPBE": 1.08, "ωB97M-V": 1.2}, {"member": "py", "note": "[Pb with 2 py] → [vacancy] + PbF₂(py)₂. With 2 py, 1 of the surface's own F has gone to a new site, and that state's energy includes this, on which the methods can differ much. By a learned potential, the surface with 2 py on its Pb atom is metastable by about 0.2 eV. The whole face can rebuild to a lower form. Its own record lists a doubt.", "r²SCAN+rVV10": 2.63, "HSE06-D3(BJ)": 2.87, "rev-vdW-DF2": 2.59, "RPBE": 0.66, "ωB97M-V": 2.79}], "agreement": {"margin": 0.03, "all methods but RPBE": {"on_each_member's_sign": {"agree": 3, "disagree": 0}, "on_each_pair's_order": {"agree": 2, "disagree": 1}}, "all methods": {"on_each_member's_sign": {"agree": 3, "disagree": 0}, "on_each_pair's_order": {"agree": 1, "disagree": 2}}, "HSE06-D3(BJ) against r²SCAN+rVV10": {"on_each_member's_sign": {"agree": 3, "disagree": 0}, "on_each_pair's_order": {"agree": 3, "disagree": 0}, "mean_difference": 0.49, "mean_absolute_difference_as_percent_of_the_mean_size": 25.0, "mean_absolute_difference_in_changes_between_members_as_percent_of_their_mean_size": 33.6}, "rev-vdW-DF2 against r²SCAN+rVV10": {"on_each_member's_sign": {"agree": 3, "disagree": 0}, "on_each_pair's_order": {"agree": 2, "disagree": 1}, "mean_difference": 0.343, "mean_absolute_difference_as_percent_of_the_mean_size": 18.9, "mean_absolute_difference_in_changes_between_members_as_percent_of_their_mean_size": 40.3}, "ωB97M-V against r²SCAN+rVV10": {"on_each_member's_sign": {"agree": 3, "disagree": 0}, "on_each_pair's_order": {"agree": 3, "disagree": 0}, "mean_difference": 0.0967, "mean_absolute_difference_as_percent_of_the_mean_size": 4.9, "mean_absolute_difference_in_changes_between_members_as_percent_of_their_mean_size": 6.7}, "RPBE against r²SCAN+rVV10": {"on_each_member's_sign": {"agree": 3, "disagree": 0}, "on_each_pair's_order": {"agree": 1, "disagree": 2}, "mean_difference": -0.647, "mean_absolute_difference_as_percent_of_the_mean_size": 36.1, "mean_absolute_difference_in_changes_between_members_as_percent_of_their_mean_size": 138.3}}}, {"quantity": "the energy of the whole removal from this site, in eV", "methods_and_checks": ["A model of a step in thermal atomic layer etching. Materials and reagents are varied systematically, so this pair needn't be a known or workable etch. Each value is the energy of its equation's right side less the left, so a large positive one is a very unfavourable step. What isn't in square brackets is a gas. Each gas is the one written molecule, though some would condense or form dimers, as those of Al and Ga do strongly. Plane-wave PAW DFT, with no zero-point terms. Learned potentials proposed the structures, r²SCAN+rVV10 converged them, and any other method is a single point on those. RPBE has no dispersion term, so can put a state that dispersion binds, as it does a large adsorbed molecule, far too high. This sort of step hasn't been checked against measurements on surfaces. With two or more ligands on the atom, one search alone can miss a far lower form. "], "members": [{"member": "NH₃", "note": "[surface] + 2 NH₃ → [vacancy] + PbF₂(NH₃)₂. The whole face can rebuild to a lower form. Its own record lists a doubt.", "r²SCAN+rVV10": 1.18, "HSE06-D3(BJ)": 1.68, "rev-vdW-DF2": 1.85, "RPBE": 1.92, "ωB97M-V": 1.33}, {"member": "PMe₃", "note": "[surface] + 2 PMe₃ → [vacancy] + PbF₂(PMe₃)₂. The whole face can rebuild to a lower form. Its own record lists a doubt.", "r²SCAN+rVV10": 1.19, "HSE06-D3(BJ)": 1.63, "rev-vdW-DF2": 1.91, "RPBE": 2.16, "ωB97M-V": 1.44}, {"member": "py", "note": "[surface] + 2 pyridine → [vacancy] + PbF₂(py)₂. The whole face can rebuild to a lower form. Its own record lists a doubt.", "r²SCAN+rVV10": 1.22, "HSE06-D3(BJ)": 1.72, "rev-vdW-DF2": 1.89, "RPBE": 2.12, "ωB97M-V": 1.37}], "agreement": {"margin": 0.03, "all methods but RPBE": {"on_each_member's_sign": {"agree": 3, "disagree": 0}, "on_each_pair's_order": {"agree": 1, "disagree": 2}}, "all methods": {"on_each_member's_sign": {"agree": 3, "disagree": 0}, "on_each_pair's_order": {"agree": 1, "disagree": 2}}, "HSE06-D3(BJ) against r²SCAN+rVV10": {"on_each_member's_sign": {"agree": 3, "disagree": 0}, "on_each_pair's_order": {"agree": 1, "disagree": 0, "too_close_to_tell": 2}, "mean_difference": 0.48, "mean_absolute_difference_as_percent_of_the_mean_size": 40.1, "mean_absolute_difference_in_changes_between_members_as_percent_of_their_mean_size": null}, "rev-vdW-DF2 against r²SCAN+rVV10": {"on_each_member's_sign": {"agree": 3, "disagree": 0}, "on_each_pair's_order": {"agree": 1, "disagree": 0, "too_close_to_tell": 2}, "mean_difference": 0.687, "mean_absolute_difference_as_percent_of_the_mean_size": 57.4, "mean_absolute_difference_in_changes_between_members_as_percent_of_their_mean_size": null}, "ωB97M-V against r²SCAN+rVV10": {"on_each_member's_sign": {"agree": 3, "disagree": 0}, "on_each_pair's_order": {"agree": 1, "disagree": 0, "too_close_to_tell": 2}, "mean_difference": 0.183, "mean_absolute_difference_as_percent_of_the_mean_size": 15.3, "mean_absolute_difference_in_changes_between_members_as_percent_of_their_mean_size": null}, "RPBE against r²SCAN+rVV10": {"on_each_member's_sign": {"agree": 3, "disagree": 0}, "on_each_pair's_order": {"agree": 1, "disagree": 0, "too_close_to_tell": 2}, "mean_difference": 0.87, "mean_absolute_difference_as_percent_of_the_mean_size": 72.7, "mean_absolute_difference_in_changes_between_members_as_percent_of_their_mean_size": null}}}, {"quantity": "the energy of the whole removal from the bulk crystal, in eV", "methods_and_checks": ["A model of a step in thermal atomic layer etching. Materials and reagents are varied systematically, so this pair needn't be a known or workable etch. Each value is the energy of its equation's right side less the left, so a large positive one is a very unfavourable step. What isn't in square brackets is a gas. Each gas is the one written molecule, though some would condense or form dimers, as those of Al and Ga do strongly. Plane-wave PAW DFT, with no zero-point terms. Learned potentials proposed the structures, r²SCAN+rVV10 converged them, and any other method is a single point on those. RPBE has no dispersion term, so can put a state that dispersion binds, as it does a large adsorbed molecule, far too high. This sort of step hasn't been checked against measurements on surfaces. With two or more ligands on the atom, one search alone can miss a far lower form. "], "members": [{"member": "NH₃", "note": "[Pb's share of the crystal] + 2 NH₃ → PbF₂(NH₃)₂. Its own record lists a doubt.", "r²SCAN+rVV10": 0.91, "HSE06-D3(BJ)": 0.94, "rev-vdW-DF2": 0.83, "RPBE": 0.39, "ωB97M-V": 0.96}, {"member": "PMe₃", "note": "[Pb's share of the crystal] + 2 PMe₃ → PbF₂(PMe₃)₂. Its own record lists a doubt.", "r²SCAN+rVV10": 0.92, "HSE06-D3(BJ)": 0.89, "rev-vdW-DF2": 0.88, "RPBE": 0.63, "ωB97M-V": 1.07}, {"member": "py", "note": "[Pb's share of the crystal] + 2 pyridine → PbF₂(py)₂. Its own record lists a doubt.", "r²SCAN+rVV10": 0.95, "HSE06-D3(BJ)": 0.98, "rev-vdW-DF2": 0.86, "RPBE": 0.59, "ωB97M-V": 1.0}], "agreement": {"margin": 0.03, "all methods but RPBE": {"on_each_member's_sign": {"agree": 3, "disagree": 0}, "on_each_pair's_order": {"agree": 0, "disagree": 2, "too_close_to_tell": 1}}, "all methods": {"on_each_member's_sign": {"agree": 3, "disagree": 0}, "on_each_pair's_order": {"agree": 0, "disagree": 2, "too_close_to_tell": 1}}, "HSE06-D3(BJ) against r²SCAN+rVV10": {"on_each_member's_sign": {"agree": 3, "disagree": 0}, "on_each_pair's_order": {"agree": 1, "disagree": 0, "too_close_to_tell": 2}, "mean_difference": 0.01, "mean_absolute_difference_as_percent_of_the_mean_size": 3.2, "mean_absolute_difference_in_changes_between_members_as_percent_of_their_mean_size": null}, "rev-vdW-DF2 against r²SCAN+rVV10": {"on_each_member's_sign": {"agree": 3, "disagree": 0}, "on_each_pair's_order": {"agree": 0, "disagree": 0, "too_close_to_tell": 3}, "mean_difference": -0.07, "mean_absolute_difference_as_percent_of_the_mean_size": 7.6, "mean_absolute_difference_in_changes_between_members_as_percent_of_their_mean_size": null}, "ωB97M-V against r²SCAN+rVV10": {"on_each_member's_sign": {"agree": 3, "disagree": 0}, "on_each_pair's_order": {"agree": 1, "disagree": 0, "too_close_to_tell": 2}, "mean_difference": 0.0833, "mean_absolute_difference_as_percent_of_the_mean_size": 9.0, "mean_absolute_difference_in_changes_between_members_as_percent_of_their_mean_size": null}, "RPBE against r²SCAN+rVV10": {"on_each_member's_sign": {"agree": 3, "disagree": 0}, "on_each_pair's_order": {"agree": 1, "disagree": 0, "too_close_to_tell": 2}, "mean_difference": -0.39, "mean_absolute_difference_as_percent_of_the_mean_size": 42.1, "mean_absolute_difference_in_changes_between_members_as_percent_of_their_mean_size": null}}}]}